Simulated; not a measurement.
{"material": "Pnma PtGe(011) on Pbam PbZrO₃(011)", "family": "metals on semiconductors and insulators", "design": {"substrate": "PbZrO3", "film": "PtGe", "fit": 1}, "method": "One abrupt interface between two stoichiometric slabs in vacuum, at 0 K, with the film strained to the substrate. Indices are on the axes of each space group's standard setting. Each crystal was relaxed beforehand in r²SCAN+rVV10 in VASP. The learned potential PET-MAD ranked its faces and endings, and with D3 chose the arrangement, and but for magnetic metals and some other magnets set the film's thinning and inner displacements and each slab's far face, which DFT holds as they are. r²SCAN+rVV10 in our DFT code (PAW, 480 eV, dipole correction) relaxed up to 6 Å on each side of the interface, and the same atoms of each slab alone, for up to three pairs of endings. The values are those of the pair with the highest work of separation less the cost of its two cuts, which is the potential's less what the bare slabs gain in DFT. Band edges are those of the unstrained bulk crystals in HSE06, plus any spin–orbit shift from r²SCAN in VASP, lined up by the atoms' potentials in each slab's middle, and followed to the interface along any field there.", "check_against_measurements": {"summary": "The barriers were compared with published measurements on 249 pairs, whatever face was measured and with a pair's two barriers related by its measured gap, and were 0.45 eV off for electrons and 0.53 for holes (root mean square), with the largest misses on wide gaps. Their differences between two substrates under one metal beat predicting none, though for electrons only narrowly without the gaps of over 5 eV, but those between two metals on one substrate didn't: they were 0.44 eV off against 0.38, though 70% of those measured at 0.2 eV or more had the right sign. The works were compared with those of 62 pairs, mostly from liquid drops on ceramics or glass and then raised by 28% (the median by which the solid metals' calculated surface energies exceed their liquids' measured surface tensions), and were 0.76 J/m² too high on average, most of all on nitrides, SiC and diamond, and their differences were worse than predicting none (1.04 against 0.54 J/m²). The dipole is unchecked. Where two metals' barriers were calculated to differ by 0.65 eV or more, the measured difference was typically a third of that, so a ranking of metals is the calculation's, and may not hold in real contacts. The 25 electron barriers that were calculated at 0.6 eV or less, with 1.5 eV or more for holes, were 0.5 eV too low on average. About a fifth of the library was added after this comparison: most of its magnets, ordered alloys and semimetals, every crystal of over 24 atoms, and those with Pr, Nd or a noble gas. Eleven electron barriers with those metals, seven of them Cr's, were then 0.77 eV off, or 0.43 without Cr on BN, which was 2.2 eV too low. Three more were stopped unfinished.", "properties": {"electron barrier": {"bar": "missed, with an error in a change of substrate of 0.63 eV, against a bar of 0.40 and 1.31 for predicting no change", "least_change_taken_as_resolved": "0.65 eV"}, "hole barrier": {"bar": "missed, with an error in a change of substrate of 0.80 eV, against a bar of 0.40 and 1.71 for predicting no change", "least_change_taken_as_resolved": "0.8 eV"}}, "failed": {"a barrier's change between two metals on one substrate": "an error of 0.44 eV, against a bar of 0.40 and 0.38 for predicting no change", "work of separation": "an error in a change of 1.04 J/m², against a bar of 0.45 and 0.54 for predicting no change"}}, "known_limit": "Against measurements of liquid metals on crystals with a gap, this method's works of separation did worse than predicting no change. They are those of ideal, clean faces, and can be many times the measured ones, above all on diamond, SiC and nitrides.", "warnings": ["Only those faces of PbZrO₃ that have small cells were tried, so it may have one of lower energy.", "Nothing tests how far the two crystals would react in time, or whether this interface could be grown. Other faces, endings or oxygen contents can give very different values."], "caution": "Some of these results are doubtful; see the notes after them.", "substrate": {"formula": "PbZrO3", "space_group": "Pbam", "lattice_lengths_A": [5.88, 11.804, 8.193], "face": "(011)", "cells_in_the_ending": 1, "outer_planes_before_relaxing": "O, O at 0.4 Å, Pb₂Zr₂O at 1.1 Å, O at 1.4 Å (the cut goes through a plane of O₂, and leaves it partly filled, with O)", "on_the_relaxed_bare_face": "each element's outermost atom lies at a depth of 0.0 Å for O, 0.8 Å for Pb and 1.5 Å for Zr", "hse06_gap_eV": 3.53, "r2scan_rvv10_gap_without_spin_orbit_coupling_eV": 3.12, "spin_orbit_coupling_included": true, "bare_ionisation_energy_eV": 6.68, "bare_electron_affinity_eV": 3.15}, "film": {"formula": "PtGe", "space_group": "Pnma", "lattice_lengths_A": [5.757, 3.713, 6.092], "face": "(011)", "cells_in_the_ending": 1, "outer_planes_before_relaxing": "Ge₂, Pt₂ at 0.9 Å, Pt₂ at 1.3 Å, Ge₂ at 2.1 Å", "on_the_relaxed_bare_face": "each element's outermost atom lies at a depth of 0.0 Å for Ge and 1.0 Å for Pt", "note": "The lattice lengths are the unstrained crystal's, and the bare levels the strained film's.", "bare_work_function_eV": 4.85}, "fit": "2 cells of PtGe(011) on 1 of PbZrO₃(011), with [100] along [100], in 84.5 Å² and 184 atoms; the film is strained by +2.1% and +0.7% in the plane and −1.5% along its normal", "values": {"electron_barrier_eV": 1.13, "hole_barrier_eV": 2.41, "work_of_separation_J_per_m2": 1.26, "shortest_distance_across_A": 1.79, "interface_dipole_eV": 0.58}, "standard_errors": {}, "definitions": {"electron_barrier_eV": "The substrate's conduction edge less the Fermi level.", "hole_barrier_eV": "The Fermi level less the substrate's valence edge.", "work_of_separation_J_per_m2": "The energy to part the interface into two relaxed slabs, with the film still strained.", "shortest_distance_across_A": "The shortest distance between an atom of the substrate and one of the film.", "interface_dipole_eV": "How far joining raises the film's levels against the substrate's, from where a common vacuum level puts them."}, "search": ["the learned potential PET-MAD, with D3's dispersion, relaxed 32 placings, and has a work of separation of 1.33 J/m² for this one", "PbZrO₃ ends, before relaxing and in one cell of its face, in O, O at 0.4 Å, Pb₂Zr₂O at 1.1 Å, O at 1.4 Å (the cut goes through a plane of O₂, and leaves it partly filled, with O)", "PtGe ends, before relaxing and in one cell of its face, in Ge₂, Pt₂ at 0.9 Å, Pt₂ at 1.3 Å, Ge₂ at 2.1 Å"], "other_endings": [], "bonding": "shortest distance across 1.79 Å (Ge–O, the film's atom first); contacts within 1.17 times their covalent radii and 0.7 Å of both atoms' shortest: Ge–O 3.6 per nm² at 1.79–1.81 Å, Pt–O 1.2 per nm² at 2.27 Å, Pt–Pb 2.4 per nm² at 2.97–3.00 Å, Pt–Zr 4.7 per nm² at 2.98–3.45 Å, Ge–Zr 1.2 per nm² at 3.15 Å", "structure": {"cell_A": [[5.88, 0.0, 0.0], [0.0, 14.369, 0.0], [0.0, 0.0, 46.08]], "symbols": "O O O Pb Zr Zr Pb O O O O O O Pb Zr Zr Pb O O O O O O Pb Zr Zr Pb O O O O O O Pb Zr Zr Pb O O O O O O Pb Zr Zr Pb O O O O O O Pb Zr Zr Pb O O O O O O Pb Zr Zr Pb O O O O O O Pb Zr Zr Pb O O O O O O Pb Zr Zr Pb O O O O O O Pb Zr Zr Pb O O O O O O Pb Zr Zr Pb O O O O O O Pb Zr Zr Pb O O O Ge Ge Pt Pt Pt Pt Ge Ge Ge Ge Pt Pt Pt Pt Ge Ge Ge Ge Pt Pt Pt Pt Ge Ge Ge Ge Pt Pt Pt Pt Ge Ge Ge Ge Pt Pt Pt Pt Ge Ge Ge Ge Pt Pt Pt Pt Ge Ge Ge Ge Pt Pt Pt Pt Ge Ge Ge Ge Pt Pt Pt Pt Ge Ge", "substrate_atoms": 120, "positions_from_the_learned_potential_A": [[1.96, 10.78, 6.65], [0.89, 3.33, 6.96], [4.57, 1.22, 8.07], [2.0, 8.69, 7.39], [1.45, 4.72, 8.22], [1.52, 11.81, 8.22], [0.79, 1.23, 7.4], [4.01, 8.55, 8.3], [3.12, 5.75, 8.27], [0.09, 5.98, 8.8], [2.85, 13.03, 8.97], [5.7, 12.73, 8.65], [1.38, 10.15, 9.35], [4.3, 3.12, 9.58], [4.31, 6.91, 9.49], [4.43, 14.15, 9.51], [4.56, 10.31, 9.76], [1.88, 3.51, 9.76], [0.41, 0.81, 10.16], [3.37, 1.28, 10.6], [2.67, 7.77, 10.7], [5.53, 8.26, 10.72], [4.08, 5.46, 11.12], [1.14, 13.05, 11.38], [1.47, 9.3, 11.31], [1.48, 2.12, 11.28], [1.73, 5.79, 11.43], [4.64, 13.19, 11.47], [0.06, 10.75, 11.91], [3.02, 10.55, 11.93], [5.81, 3.18, 12.15], [2.87, 3.15, 12.55], [1.62, 0.63, 12.76], [4.65, 8.09, 12.95], [4.36, 11.72, 12.97], [4.46, 4.53, 12.97], [4.13, 0.97, 12.99], [1.18, 8.43, 13.18], [2.76, 5.79, 13.52], [5.7, 6.01, 13.68], [0.18, 12.67, 13.95], [3.12, 12.9, 14.11], [4.7, 10.26, 14.45], [1.75, 3.35, 14.64], [1.42, 14.15, 14.66], [1.52, 6.97, 14.66], [1.23, 10.59, 14.68], [4.26, 3.68, 14.88], [2.94, 1.21, 15.18], [0.0, 1.1, 15.35], [2.94, 8.07, 15.65], [0.0, 7.95, 15.82], [1.32, 5.48, 16.12], [4.17, 12.94, 16.31], [4.46, 2.2, 16.33], [4.36, 9.38, 16.34], [4.69, 5.82, 16.35], [1.76, 13.28, 16.55], [0.18, 10.64, 16.89], [3.12, 10.86, 17.04], [2.76, 3.15, 17.32], [5.7, 3.38, 17.47], [4.12, 0.73, 17.81], [1.19, 8.2, 18.01], [1.52, 4.63, 18.02], [1.42, 11.82, 18.03], [1.71, 1.07, 18.05], [4.56, 8.53, 18.24], [0.0, 6.06, 18.54], [2.94, 5.94, 18.71], [0.0, 12.92, 19.01], [2.94, 12.8, 19.18], [1.62, 10.33, 19.49], [4.65, 3.42, 19.68], [4.36, 7.05, 19.7], [4.46, 14.23, 19.7], [4.13, 10.66, 19.72], [1.18, 3.76, 19.91], [2.76, 1.12, 20.25], [5.7, 1.34, 20.41], [0.18, 8.0, 20.68], [3.12, 8.23, 20.84], [4.7, 5.58, 21.18], [1.75, 13.05, 21.37], [1.42, 9.48, 21.39], [1.52, 2.3, 21.39], [1.23, 5.92, 21.41], [4.27, 13.37, 21.61], [2.98, 10.9, 21.88], [0.02, 10.78, 22.17], [2.97, 3.37, 22.41], [0.04, 3.32, 22.55], [1.32, 0.81, 22.82], [4.15, 8.22, 23.09], [4.41, 11.86, 23.1], [4.4, 4.7, 23.08], [4.68, 1.01, 22.97], [1.76, 8.64, 23.26], [0.16, 5.99, 23.63], [3.06, 6.11, 23.73], [2.65, 12.81, 23.92], [5.58, 13.21, 24.17], [4.07, 10.59, 24.74], [1.25, 3.55, 24.66], [1.48, 14.27, 24.68], [1.48, 7.14, 24.75], [1.66, 10.56, 24.9], [4.7, 3.81, 25.05], [0.19, 1.52, 25.29], [3.15, 1.04, 25.28], [0.04, 8.43, 25.49], [2.98, 8.29, 25.62], [1.33, 6.09, 26.49], [4.5, 12.97, 26.45], [4.4, 2.17, 26.27], [4.5, 9.31, 26.43], [4.13, 5.59, 26.88], [1.15, 13.39, 26.52], [5.33, 11.05, 27.07], [2.82, 3.44, 26.84], [4.86, 1.13, 39.42], [4.0, 4.72, 39.43], [2.97, 14.06, 38.53], [0.01, 3.28, 38.53], [3.02, 2.6, 38.32], [5.83, 13.38, 38.31], [1.12, 1.14, 37.58], [1.86, 4.74, 37.58], [4.76, 2.93, 36.38], [4.1, 13.7, 36.38], [2.93, 1.43, 35.53], [0.04, 5.03, 35.52], [2.94, 4.42, 35.27], [0.04, 0.83, 35.26], [1.11, 2.94, 34.37], [1.87, 13.72, 34.37], [4.81, 4.84, 33.31], [4.05, 1.24, 33.32], [2.96, 3.37, 32.48], [5.87, 14.16, 32.35], [2.96, 13.51, 32.19], [5.87, 2.75, 32.11], [1.12, 4.86, 31.35], [1.84, 1.25, 31.35], [4.91, 13.87, 30.04], [4.17, 2.99, 30.18], [3.02, 12.37, 29.42], [5.8, 1.59, 28.73], [3.01, 0.96, 29.21], [5.84, 4.52, 29.05], [1.28, 13.82, 28.26], [1.92, 3.1, 28.37], [4.86, 8.31, 39.42], [4.0, 11.91, 39.43], [2.97, 6.87, 38.53], [0.01, 10.46, 38.53], [3.02, 9.79, 38.32], [5.83, 6.2, 38.31], [1.12, 8.33, 37.58], [1.86, 11.92, 37.58], [4.76, 10.11, 36.38], [4.1, 6.52, 36.38], [2.93, 8.61, 35.53], [0.04, 12.21, 35.52], [2.94, 11.6, 35.27], [0.04, 8.02, 35.26], [1.11, 10.13, 34.37], [1.87, 6.53, 34.37], [4.81, 12.02, 33.31], [4.05, 8.42, 33.32], [2.98, 10.54, 32.42], [0.03, 6.96, 32.42], [2.99, 6.35, 32.2], [0.01, 9.9, 32.13], [1.14, 12.03, 31.31], [1.85, 8.45, 31.27], [4.86, 6.64, 30.16], [4.13, 10.21, 30.12], [2.92, 5.13, 29.58], [0.15, 8.73, 29.2], [3.1, 8.1, 29.1], [0.15, 11.64, 29.13], [1.26, 6.58, 28.24], [2.03, 10.27, 28.12]], "relaxed_positions_A": [[1.96, 10.78, 6.65], [0.89, 3.33, 6.96], [4.57, 1.22, 8.07], [2.0, 8.69, 7.39], [1.45, 4.72, 8.22], [1.52, 11.81, 8.22], [0.79, 1.23, 7.4], [4.01, 8.55, 8.3], [3.12, 5.75, 8.27], [0.09, 5.98, 8.8], [2.85, 13.03, 8.97], [5.7, 12.73, 8.65], [1.38, 10.15, 9.35], [4.3, 3.12, 9.58], [4.31, 6.91, 9.49], [4.43, 14.15, 9.51], [4.56, 10.31, 9.76], [1.88, 3.51, 9.76], [0.41, 0.81, 10.16], [3.37, 1.28, 10.6], [2.67, 7.77, 10.7], [5.53, 8.26, 10.72], [4.08, 5.46, 11.12], [1.14, 13.05, 11.38], [1.47, 9.3, 11.31], [1.48, 2.12, 11.28], [1.73, 5.79, 11.43], [4.64, 13.19, 11.47], [0.06, 10.75, 11.91], [3.02, 10.55, 11.93], [5.81, 3.18, 12.15], [2.87, 3.15, 12.55], [1.62, 0.63, 12.76], [4.65, 8.09, 12.95], [4.36, 11.72, 12.97], [4.46, 4.53, 12.97], [4.13, 0.97, 12.99], [1.18, 8.43, 13.18], [2.76, 5.79, 13.52], [5.7, 6.01, 13.68], [0.18, 12.67, 13.95], [3.12, 12.9, 14.11], [4.7, 10.26, 14.45], [1.75, 3.35, 14.64], [1.42, 14.15, 14.66], [1.52, 6.97, 14.66], [1.23, 10.59, 14.68], [4.26, 3.68, 14.88], [2.94, 1.21, 15.18], [0.0, 1.1, 15.35], [2.94, 8.07, 15.65], [0.0, 7.95, 15.82], [1.32, 5.48, 16.12], [4.17, 12.94, 16.31], [4.46, 2.2, 16.33], [4.36, 9.38, 16.34], [4.69, 5.82, 16.35], [1.76, 13.28, 16.55], [0.18, 10.64, 16.89], [3.12, 10.86, 17.04], [2.76, 3.15, 17.32], [5.7, 3.38, 17.47], [4.12, 0.73, 17.81], [1.19, 8.2, 18.01], [1.52, 4.63, 18.02], [1.42, 11.82, 18.03], [1.71, 1.07, 18.05], [4.56, 8.53, 18.24], [0.0, 6.06, 18.54], [2.94, 5.94, 18.71], [0.0, 12.92, 19.01], [2.94, 12.8, 19.18], [1.62, 10.33, 19.49], [4.65, 3.42, 19.68], [4.36, 7.05, 19.7], [4.46, 14.23, 19.7], [4.13, 10.66, 19.72], [1.18, 3.76, 19.91], [2.76, 1.12, 20.25], [5.7, 1.34, 20.41], [0.18, 8.0, 20.68], [3.12, 8.23, 20.84], [4.7, 5.58, 21.18], [1.75, 13.05, 21.37], [1.42, 9.48, 21.39], [1.52, 2.3, 21.39], [1.23, 5.92, 21.41], [4.27, 13.38, 21.6], [2.97, 10.9, 21.88], [0.01, 10.79, 22.15], [2.97, 3.37, 22.41], [0.05, 3.33, 22.55], [1.31, 0.83, 22.83], [4.16, 8.23, 23.09], [4.41, 11.85, 23.08], [4.4, 4.7, 23.08], [4.67, 1.02, 22.99], [1.76, 8.64, 23.25], [0.16, 6.0, 23.62], [3.06, 6.13, 23.72], [2.67, 12.85, 23.92], [5.58, 13.22, 24.15], [4.09, 10.64, 24.77], [1.25, 3.55, 24.66], [1.49, 14.28, 24.69], [1.48, 7.14, 24.74], [1.67, 10.54, 24.93], [4.7, 3.83, 25.07], [0.16, 1.52, 25.29], [3.13, 1.08, 25.3], [0.05, 8.45, 25.47], [2.98, 8.34, 25.6], [1.36, 6.12, 26.49], [4.53, 12.92, 26.34], [4.39, 2.18, 26.28], [4.52, 9.33, 26.44], [4.15, 5.58, 26.83], [1.08, 13.44, 26.53], [5.39, 11.04, 27.05], [2.82, 3.47, 26.85], [4.86, 1.13, 39.44], [4.0, 4.73, 39.44], [2.97, 14.06, 38.55], [0.01, 3.28, 38.55], [3.02, 2.61, 38.33], [5.84, 13.39, 38.32], [1.12, 1.15, 37.6], [1.86, 4.74, 37.6], [4.76, 2.93, 36.4], [4.1, 13.7, 36.4], [2.94, 1.43, 35.54], [0.05, 5.03, 35.53], [2.94, 4.42, 35.28], [0.04, 0.84, 35.28], [1.11, 2.95, 34.38], [1.87, 13.72, 34.39], [4.82, 4.84, 33.33], [4.05, 1.24, 33.33], [2.98, 3.36, 32.51], [5.85, 14.14, 32.32], [2.95, 13.52, 32.19], [5.88, 2.75, 32.1], [1.15, 4.85, 31.34], [1.83, 1.26, 31.37], [4.87, 13.88, 30.02], [4.13, 3.02, 30.2], [3.02, 12.37, 29.39], [5.84, 1.58, 28.82], [2.99, 1.0, 29.2], [5.83, 4.51, 29.03], [1.27, 13.82, 28.27], [1.91, 3.15, 28.38], [4.86, 8.32, 39.44], [4.0, 11.91, 39.44], [2.97, 6.88, 38.55], [0.01, 10.47, 38.55], [3.02, 9.79, 38.33], [5.84, 6.2, 38.32], [1.12, 8.33, 37.6], [1.86, 11.92, 37.6], [4.76, 10.12, 36.4], [4.1, 6.52, 36.4], [2.94, 8.61, 35.54], [0.05, 12.21, 35.53], [2.94, 11.6, 35.28], [0.04, 8.02, 35.28], [1.11, 10.13, 34.38], [1.87, 6.54, 34.39], [4.82, 12.02, 33.33], [4.05, 8.43, 33.33], [3.0, 10.55, 32.44], [0.01, 6.95, 32.42], [2.98, 6.36, 32.21], [0.02, 9.9, 32.15], [1.17, 12.01, 31.32], [1.85, 8.45, 31.3], [4.86, 6.64, 30.15], [4.14, 10.23, 30.13], [2.95, 5.18, 29.55], [0.14, 8.68, 29.19], [3.09, 8.12, 29.12], [0.17, 11.64, 29.14], [1.25, 6.57, 28.24], [2.03, 10.26, 28.14]], "largest_force_eV_per_A": 0.073}, "notes_on_the_results": {"warnings": ["PbZrO₃'s bare levels, and so the dipole, are those of its partly filled plane, and may be far from a real surface's. So may the line-up, where the crystals hardly bond."]}, "run_times": ["structure search with the learned potential PET-MAD and D3 (184 atoms): 539 s on 16 vCPUs (Intel Xeon).", "r²SCAN+rVV10 potentials and edges of a bulk crystal in our DFT code (40 atoms): 16 s on 16 vCPUs (Intel Xeon).", "HSE06 band edges of a bulk crystal in our DFT code (40 atoms): 50 s on 60 vCPUs (AMD EPYC).", "r²SCAN+rVV10 relaxation of a slab in our DFT code, 3 runs (64 to 184 atoms): 156 to 1,438 s each on 16 vCPUs (Intel Xeon).", "r²SCAN+rVV10 single point of a slab in our DFT code, 3 runs (64 to 184 atoms): 140 to 645 s each on 16 vCPUs (Intel Xeon)."]}